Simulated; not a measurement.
{"material": "F-43m ScNiBi(110) on Fm-3m K₂S(110)", "family": "junctions of semiconductors and insulators", "design": {"substrate": "K2S", "film": "ScNiBi", "fit": 1}, "method": "One abrupt interface between two stoichiometric slabs in vacuum, at 0 K, with the film strained to the substrate. Indices are on the axes of each space group's standard setting. Each crystal was relaxed beforehand in r²SCAN+rVV10 in VASP. The learned potential PET-MAD ranked its faces and endings, and with D3 chose the arrangement, and but for magnetic metals and some other magnets set the film's thinning and inner displacements and each slab's far face, which DFT holds as they are. r²SCAN+rVV10 in our DFT code (PAW, 480 eV, dipole correction) relaxed up to 6 Å on each side of the interface, and the same atoms of each slab alone, for up to three pairs of endings. The values are those of the pair with the highest work of separation less the cost of its two cuts, which is the potential's less what the bare slabs gain in DFT. Band edges are those of the unstrained bulk crystals in HSE06, plus any spin–orbit shift from r²SCAN in VASP, lined up by the atoms' potentials in each slab's middle, and followed to the interface along any field there.", "check_against_measurements": {"summary": "The valence offsets were compared with published measurements on 103 pairs, whatever face was measured, and the conduction offsets on 40, many of them derived from measured gaps. They were 0.91 and 0.93 eV off (root mean square). Half of the valence offsets were within 0.38 eV, but 19 missed by over 1 eV, and the worst by 3.9 eV. Sorted afterwards, those with a face that is said to be made neutral by a partly filled plane, or with a warning of a field, did no better than predicting no change, and those with a gap of over 6 eV were about 1.2 eV off. The work and the dipole are unchecked. About a fifth of the library was added after this comparison: most of its magnets, ordered alloys and semimetals, every crystal of over 24 atoms, and those with Pr, Nd or a noble gas.", "properties": {"valence offset": {"bar": "missed, with a mean error in a change of 0.92 eV, against a bar of 0.35 and 1.76 for predicting no change", "least_change_taken_as_resolved": "0.95 eV"}, "conduction offset": {"bar": "missed, with a mean error in a change of 0.70 eV, against a bar of 0.35 and 1.42 for predicting no change", "least_change_taken_as_resolved": "0.95 eV"}}}, "known_limit": "Our DFT code often warns that a k-mesh, which is shifted off Γ, lacks the crystal's symmetry. For 107 bulk crystals with that warning, the HSE06 gaps were within 0.1 eV of VASP's. Its effect on the slabs is untested.", "warnings": ["Spin–orbit coupling may close or invert ScNiBi's gap, which these edges don't allow for, so they may be out by a few tenths of an eV.", "Nothing tests how far the two crystals would react in time, or whether this interface could be grown. Other faces, endings or oxygen contents can give very different values."], "caution": "Some of these results are doubtful; see the notes after them.", "substrate": {"formula": "K2S", "space_group": "Fm-3m", "lattice_lengths_A": [7.365, 7.365, 7.365], "face": "(110)", "cells_in_the_ending": 1, "outer_planes_before_relaxing": "K₂S, K₂S at 2.6 Å", "on_the_relaxed_bare_face": "each element's outermost atom lies at a depth of 0.0 Å for K and 0.2 Å for S", "hse06_gap_eV": 3.36, "r2scan_rvv10_gap_without_spin_orbit_coupling_eV": 2.68, "spin_orbit_coupling_included": false, "bare_ionisation_energy_eV": 4.55, "bare_electron_affinity_eV": 1.19}, "film": {"formula": "ScNiBi", "space_group": "F-43m", "lattice_lengths_A": [6.195, 6.195, 6.195], "face": "(110)", "cells_in_the_ending": 1, "outer_planes_before_relaxing": "ScNiBi, ScNiBi at 2.2 Å", "on_the_relaxed_bare_face": "each element's outermost atom lies at a depth of 0.0 Å for Bi, 0.4 Å for Sc and 0.4 Å for Ni", "note": "The lattice lengths are the unstrained crystal's, and the bare levels the strained film's.", "hse06_gap_eV": 0.2, "r2scan_rvv10_gap_without_spin_orbit_coupling_eV": 0.26, "spin_orbit_coupling_included": true, "bare_ionisation_energy_eV": 3.8, "bare_electron_affinity_eV": 3.6}, "fit": "3 cells of ScNiBi(110) on 2 of K₂S(110), with [1-1-2] along [001], in 76.7 Å² and 141 atoms; the film is strained by −2.9% and −2.9% in the plane and +2.3% along its normal", "values": {"valence_offset_eV": 3.37, "conduction_offset_eV": 0.22, "work_of_separation_J_per_m2": 0.87, "shortest_distance_across_A": 2.26, "interface_dipole_eV": 2.63, "alignment": "a broken gap (type III), with the lower conduction edge in K₂S and the higher valence edge in ScNiBi"}, "standard_errors": {"valence_offset_eV": 0.2, "conduction_offset_eV": 0.2, "interface_dipole_eV": 0.2}, "definitions": {"valence_offset_eV": "The film's valence edge less the substrate's.", "conduction_offset_eV": "The film's conduction edge less the substrate's.", "work_of_separation_J_per_m2": "The energy to part the interface into two relaxed slabs, with the film still strained.", "shortest_distance_across_A": "The shortest distance between an atom of the substrate and one of the film.", "interface_dipole_eV": "How far joining raises the film's levels against the substrate's, from where a common vacuum level puts them.", "standard_errors": "Rough allowances for tied endings, a field in a slab, charge in r²SCAN's bands or a semimetal's gap on the k-mesh. They aren't statistical, and leave out the method's own error."}, "search": ["the learned potential PET-MAD, with D3's dispersion, relaxed 32 placings, and has a work of separation of 0.95 J/m² for this one", "K₂S ends, before relaxing and in one cell of its face, in K₂S, K₂S at 2.6 Å", "ScNiBi ends, before relaxing and in one cell of its face, in ScNiBi, ScNiBi at 2.2 Å"], "other_endings": [], "bonding": "shortest distance across 2.26 Å (Ni–S, the film's atom first); contacts within 1.17 times their covalent radii and 0.7 Å of both atoms' shortest: Ni–S 2.6 per nm² at 2.26–2.33 Å, Sc–S 5.2 per nm² at 2.59–2.76 Å, Ni–K 2.6 per nm² at 3.13–3.63 Å, Bi–K 9.1 per nm² at 3.24–3.85 Å", "structure": {"cell_A": [[0.0, 7.365, 0.0], [-10.416, 0.0, 0.0], [0.0, 0.0, 56.0]], "symbols": "K K S K K S K K S K K S K K S K K S K K S K K S K K S K K S K K S K K S K K S K K S Sc Ni Bi Sc Ni Bi Sc Ni Bi Sc Ni Bi Sc Ni Bi Sc Ni Bi Sc Ni Bi Sc Ni Bi Sc Ni Bi Sc Ni Bi Sc Ni Bi Sc Ni Bi Sc Ni Bi Sc Ni Bi Sc Ni Bi Sc Ni Bi Sc Ni Bi Sc Ni Bi Sc Ni Bi Sc Ni Bi Sc Ni Bi Sc Ni Bi Sc Ni Bi Sc Ni Bi Sc Ni Bi Sc Ni Bi Sc Ni Bi Sc Ni Bi Sc Ni Bi Sc Ni Bi Sc Ni Bi Sc Ni Bi Sc Ni Bi", "substrate_atoms": 42, "positions_from_the_learned_potential_A": [[-2.61, 1.71, 7.56], [-2.61, 5.66, 7.55], [-5.21, 7.36, 7.72], [-5.21, 5.51, 10.19], [-5.21, 1.86, 10.18], [-2.61, 3.68, 10.07], [-2.6, 1.84, 12.73], [-2.6, 5.52, 12.73], [-5.21, 0.0, 12.73], [-5.21, 5.52, 15.34], [-5.21, 1.84, 15.34], [-2.6, 3.68, 15.34], [-2.6, 1.84, 17.94], [-2.6, 5.52, 17.94], [-5.21, 0.0, 17.94], [-5.34, 5.62, 20.96], [-5.09, 2.2, 20.02], [-2.61, 3.88, 20.66], [-3.6, 2.71, 23.41], [-1.62, 6.18, 23.23], [-6.53, 6.25, 24.17], [-7.81, 1.71, 7.56], [-7.81, 5.66, 7.55], [-0.0, 7.36, 7.72], [-0.0, 5.51, 10.19], [-0.0, 1.86, 10.18], [-7.82, 3.68, 10.07], [-7.81, 1.84, 12.73], [-7.81, 5.52, 12.73], [0.0, 0.0, 12.73], [0.0, 5.52, 15.34], [0.0, 1.84, 15.34], [-7.81, 3.68, 15.34], [-7.81, 1.84, 17.94], [-7.81, 5.52, 17.94], [0.0, 0.0, 17.94], [-10.33, 5.32, 20.17], [-0.19, 1.86, 20.79], [-7.8, 3.55, 20.46], [-7.46, 1.23, 22.63], [-8.44, 4.17, 23.35], [-10.17, 1.37, 24.11], [-8.43, 0.08, 48.14], [-9.29, 2.52, 48.05], [-10.16, 4.99, 48.45], [-8.48, 3.67, 46.06], [-5.89, 3.66, 46.02], [-10.22, 1.23, 45.97], [-8.48, 7.36, 43.77], [-9.35, 2.44, 43.77], [-6.73, 2.47, 43.79], [-8.48, 3.67, 41.56], [-5.88, 3.67, 41.56], [-10.2, 1.24, 41.56], [-1.54, 2.44, 39.32], [-9.35, 2.44, 39.32], [-6.73, 2.47, 39.32], [-8.48, 3.67, 37.08], [-9.35, 6.12, 37.08], [-10.2, 1.24, 37.08], [-8.48, 7.36, 34.83], [-9.35, 2.44, 34.83], [-10.2, 4.92, 34.84], [-8.48, 3.67, 32.59], [-5.88, 3.67, 32.59], [-10.2, 1.24, 32.59], [-8.48, 7.36, 30.39], [-9.35, 2.45, 30.38], [-6.73, 2.48, 30.37], [-8.48, 3.67, 28.09], [-5.89, 3.69, 28.17], [-10.17, 1.22, 28.17], [-8.5, 7.33, 25.78], [-9.3, 2.42, 25.95], [-6.66, 2.51, 25.86], [-1.49, 2.53, 48.14], [-2.35, 4.98, 48.05], [-3.21, 0.08, 48.45], [-1.54, 6.13, 46.06], [-9.36, 6.12, 46.02], [-3.27, 3.68, 45.97], [-1.54, 2.45, 43.77], [-2.4, 4.9, 43.77], [-10.2, 4.93, 43.79], [-1.54, 6.13, 41.56], [-9.35, 6.12, 41.56], [-3.26, 3.7, 41.56], [-5.01, 4.9, 39.32], [-2.41, 4.9, 39.32], [-10.2, 4.92, 39.32], [-1.54, 6.13, 37.08], [-2.41, 1.21, 37.08], [-3.26, 3.7, 37.08], [-1.54, 2.44, 34.83], [-2.41, 4.9, 34.83], [-3.26, 0.01, 34.84], [-1.54, 6.13, 32.59], [-9.35, 6.12, 32.59], [-3.26, 3.7, 32.59], [-1.53, 2.45, 30.37], [-2.41, 4.89, 30.37], [-10.2, 4.93, 30.36], [-1.57, 6.12, 28.1], [-9.36, 6.12, 28.15], [-3.28, 3.67, 28.15], [-1.43, 2.4, 25.97], [-2.47, 4.86, 26.0], [-10.25, 4.93, 25.94], [-4.96, 4.99, 48.14], [-5.82, 0.07, 48.05], [-6.68, 2.53, 48.45], [-5.01, 1.22, 46.06], [-2.41, 1.21, 46.02], [-6.74, 6.14, 45.97], [-5.01, 4.9, 43.77], [-5.88, 7.35, 43.77], [-3.26, 0.02, 43.79], [-5.01, 1.22, 41.56], [-2.41, 1.21, 41.56], [-6.73, 6.15, 41.56], [-8.48, 7.36, 39.32], [-5.88, 7.35, 39.32], [-3.26, 0.01, 39.32], [-5.01, 1.22, 37.08], [-5.88, 3.67, 37.08], [-6.73, 6.15, 37.08], [-5.01, 4.9, 34.83], [-5.88, 7.35, 34.83], [-6.73, 2.47, 34.84], [-5.01, 1.22, 32.59], [-2.41, 1.21, 32.59], [-6.73, 6.15, 32.59], [-5.01, 4.9, 30.37], [-5.88, 7.36, 30.39], [-3.26, 0.01, 30.37], [-5.01, 1.22, 28.12], [-2.38, 1.21, 28.17], [-6.76, 6.17, 28.17], [-5.05, 4.99, 25.93], [-5.9, 0.03, 25.99], [-3.26, 0.05, 25.88]], "relaxed_positions_A": [[-2.61, 1.71, 7.56], [-2.61, 5.66, 7.55], [-5.21, 7.36, 7.72], [-5.21, 5.51, 10.19], [-5.21, 1.86, 10.18], [-2.61, 3.68, 10.07], [-2.6, 1.84, 12.73], [-2.6, 5.52, 12.73], [-5.21, 0.0, 12.73], [-5.21, 5.52, 15.34], [-5.21, 1.84, 15.34], [-2.6, 3.68, 15.34], [-2.6, 1.84, 17.94], [-2.6, 5.52, 17.94], [-5.21, 0.0, 17.94], [-5.32, 5.6, 21.08], [-5.11, 2.19, 20.06], [-2.61, 3.88, 20.6], [-3.69, 2.61, 23.43], [-1.68, 6.17, 23.26], [-6.53, 6.27, 24.17], [-7.81, 1.71, 7.56], [-7.81, 5.66, 7.55], [-0.0, 7.36, 7.72], [-0.0, 5.51, 10.19], [-0.0, 1.86, 10.18], [-7.82, 3.68, 10.07], [-7.81, 1.84, 12.73], [-7.81, 5.52, 12.73], [0.0, 0.0, 12.73], [0.0, 5.52, 15.34], [0.0, 1.84, 15.34], [-7.81, 3.68, 15.34], [-7.81, 1.84, 17.94], [-7.81, 5.52, 17.94], [0.0, 0.0, 17.94], [-10.34, 5.37, 20.26], [-0.21, 1.89, 20.88], [-7.83, 3.58, 20.43], [-7.46, 1.27, 22.68], [-8.42, 4.16, 23.38], [-10.17, 1.34, 24.12], [-8.42, 0.08, 48.16], [-9.28, 2.52, 48.08], [-10.14, 4.99, 48.47], [-8.47, 3.67, 46.08], [-5.87, 3.66, 46.04], [-10.2, 1.23, 45.99], [-8.47, 7.36, 43.79], [-9.34, 2.44, 43.79], [-6.72, 2.47, 43.81], [-8.47, 3.67, 41.58], [-5.87, 3.67, 41.58], [-10.19, 1.24, 41.58], [-1.53, 2.44, 39.34], [-9.34, 2.44, 39.34], [-6.72, 2.47, 39.34], [-8.47, 3.67, 37.1], [-9.34, 6.12, 37.1], [-10.19, 1.24, 37.1], [-8.47, 7.35, 34.86], [-9.34, 2.44, 34.86], [-10.19, 4.92, 34.86], [-8.47, 3.67, 32.62], [-5.87, 3.67, 32.62], [-10.19, 1.24, 32.62], [-8.47, 7.36, 30.4], [-9.34, 2.44, 30.4], [-6.72, 2.47, 30.39], [-8.47, 3.67, 28.12], [-5.87, 3.7, 28.17], [-10.16, 1.21, 28.2], [-8.49, 7.34, 25.79], [-9.28, 2.42, 25.99], [-6.66, 2.5, 25.88], [-1.47, 2.53, 48.16], [-2.34, 4.98, 48.08], [-3.2, 0.08, 48.47], [-1.53, 6.13, 46.08], [-9.35, 6.12, 46.04], [-3.26, 3.68, 45.99], [-1.53, 2.45, 43.79], [-2.39, 4.9, 43.79], [-10.19, 4.92, 43.81], [-1.53, 6.13, 41.58], [-9.34, 6.12, 41.58], [-3.25, 3.7, 41.58], [-5.0, 4.9, 39.34], [-2.4, 4.89, 39.34], [-10.19, 4.92, 39.34], [-1.53, 6.13, 37.1], [-2.4, 1.21, 37.1], [-3.25, 3.7, 37.1], [-1.53, 2.44, 34.86], [-2.4, 4.89, 34.86], [-3.25, 0.01, 34.86], [-1.53, 6.13, 32.62], [-9.34, 6.12, 32.62], [-3.25, 3.7, 32.62], [-1.52, 2.45, 30.38], [-2.4, 4.89, 30.38], [-10.19, 4.92, 30.38], [-1.55, 6.12, 28.13], [-9.35, 6.13, 28.16], [-3.28, 3.66, 28.13], [-1.38, 2.38, 25.97], [-2.45, 4.87, 26.0], [-10.24, 4.92, 25.94], [-4.95, 4.99, 48.16], [-5.81, 0.07, 48.08], [-6.67, 2.53, 48.47], [-5.0, 1.22, 46.08], [-2.4, 1.21, 46.04], [-6.73, 6.14, 45.99], [-5.0, 4.9, 43.79], [-5.87, 7.35, 43.79], [-3.25, 0.01, 43.81], [-5.0, 1.22, 41.58], [-2.4, 1.21, 41.58], [-6.72, 6.15, 41.58], [-8.47, 7.35, 39.34], [-5.87, 7.35, 39.34], [-3.25, 0.01, 39.34], [-5.0, 1.22, 37.1], [-5.87, 3.67, 37.1], [-6.72, 6.15, 37.1], [-5.0, 4.9, 34.86], [-5.87, 7.35, 34.86], [-6.72, 2.47, 34.86], [-5.0, 1.22, 32.62], [-2.4, 1.21, 32.62], [-6.72, 6.15, 32.62], [-5.0, 4.9, 30.37], [-5.87, 7.36, 30.4], [-3.25, 0.01, 30.39], [-5.01, 1.22, 28.15], [-2.36, 1.21, 28.17], [-6.75, 6.17, 28.19], [-5.09, 5.01, 25.92], [-5.89, 0.04, 26.02], [-3.27, 0.05, 25.91]], "largest_force_eV_per_A": 0.019}, "notes_on_the_results": {"warnings": ["In the slab of ScNiBi, the elements' potentials have shifted from the bulk's by amounts that differ by 0.26 eV, and their mean places its edges.", "In r²SCAN's narrower gaps the two crystals' bands overlap, so charge that passes between them may make the offsets too small.", "The joined cell has rearranged, moving an atom of S in K₂S by 2.0 Å, and another search could end elsewhere.", "The crystals have begun to react or mix, and the values include that. These atoms have lost at least half of their shortest bonds to their own crystal, and are bonded to the other: 1 K of K₂S (from S to Sc) and 1 S of K₂S (from K to Ni)."]}, "run_times": ["structure search with the learned potential PET-MAD and D3 (141 atoms): 180 s on 16 vCPUs (AMD EPYC).", "r²SCAN+rVV10 potentials and edges of a bulk crystal in our DFT code, 2 runs (3 atoms): 10 to 11 s each on 16 vCPUs (AMD EPYC).", "HSE06 band edges of a bulk crystal in our DFT code, 2 runs (3 atoms): 7 to 8 s each on 16 vCPUs (AMD EPYC).", "r²SCAN+rVV10 relaxation of a slab in our DFT code, 3 runs (42 to 141 atoms): 39 to 462 s each on 16 vCPUs (AMD EPYC).", "r²SCAN+rVV10 single point of a slab in our DFT code, 3 runs (42 to 141 atoms): 19 to 274 s each on 16 vCPUs (AMD EPYC)."]}